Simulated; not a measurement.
{"title": "Diffusion of Ni through ordered Ti₂CN, as an interstitial", "series": ["Guests in ordered Ti₂CN, between the sites", "Ni in conducting nitrides, between the sites"], "method": "Plane-wave PAW DFT in our DFT code, in a neutral periodic cell of the ideal crystal, of fixed size, at 0 K, with no zero-point energy or spin–orbit coupling. The learned potential PET-OMat-S 1.0 proposed starting structures, and gives none of the values. r²SCAN relaxed them with quicker settings: a 2×2×2 k-mesh, a smearing of 0.2 eV, coarser grids, larger cores for a host's late metals, and plane waves that fade out around 390 eV. r²SCAN's energies are single points at those structures, on a 6×6×6 mesh (interpolated from a coarser one) with that cutoff at 510 eV and a search for lower electronic and magnetic states, and are extrapolated from a smearing of 0.1 eV to none. PBEsol, RPBE and optB86b-vdW gave single points on the coarse mesh, with spin only where r²SCAN has moments and with those structures stretched to each one's own lattice, and take r²SCAN's correction for the mesh. HSE06 did likewise at r²SCAN's lattice, for r²SCAN's lowest form and highest saddle alone, though a hybrid on so coarse a mesh is unreliable in a conductor.", "search": "The potential found 7 forms and tried 26 paths between them. r²SCAN then made 9 relaxations, screened the saddles that could matter by single points, and made 3 climbing-image elastic bands, from bent starts. No saddle's vibrations were calculated. The search lets the guest push out a host atom that stays near, but adds no other defect to the ideal crystal. This is diffusion through the perfect lattice, while in a real film grain boundaries are often much faster.", "definitions": "The migration barrier is the highest saddle of the lowest path found on which the guest can travel without end, over the defect's lowest form. The highest saddle over the guest's own element is the solution energy plus the barrier. The guest comes from face-centred cubic Ni, whose atoms' moments, in μB, are 0.7 in r²SCAN, 0.6 in PBEsol, 0.7 in RPBE and 0.6 in optB86b-vdW. The host's formation energy takes its carbon from diamond. A relaxation volume is by how much the defect would swell the crystal at a fixed shape (which the bulk modulus also assumes), and directions are on the conventional cell's three axes.", "known_errors": "Interstitials' barriers in compounds haven't been checked against measurements. In tests, a final mesh 1.6 times as dense moved 9 barriers by 0.01 eV on average (0.4% of their size, and 0.03 eV at most), and 21 vacancies' formation energies by 0.03 eV on average (1.4% of their size, and 0.13 eV at most). Cells of twice the size moved 14 barriers by 0.09 eV on average (3.0% of their size, and 0.39 eV at most), and 12 vacancies' formation energies by 0.07 eV on average (2.3% of their size, and 0.29 eV at most). VASP in our DFT code's place moved 7 barriers by 0.01 eV on average (0.3% of their size, and 0.02 eV at most), and 4 vacancies' formation energies by 0.01 eV on average (0.3% of their size, and 0.02 eV at most). The search can miss a lower path or form. Of 53 routes that a test searched again, twice as hard and with other potentials, 4 ended with a saddle or a resting form over 0.1 eV lower, and 2 with one that much higher, by up to 23% of the barrier. ", "host": {"name": "ordered Ti₂CN", "structure": "rock salt with C and N in the γ-LiFeO₂ order, as a model of the random alloy", "space_group": "I4_1/amd (141)", "r²SCAN lattice constants, Å": [4.272, 4.272, 8.582], "r²SCAN bulk modulus, GPa": 280, "supercell": "128 sites, at least 12.08 Å from their images", "formation energy, eV per atom": {"r²SCAN": -1.54, "PBEsol": -1.47, "RPBE": -1.24, "optB86b-vdW": -1.49}, "r²SCAN mean Bader charges, e": {"Ti": 1.83, "C": -1.9, "N": -1.76}}, "values": {"migration barrier, eV": {"r²SCAN": 1.35, "PBEsol": 1.32, "RPBE": 1.21, "optB86b-vdW": 1.26, "HSE06": 1.35}, "solution energy, eV": {"r²SCAN": 5.24, "PBEsol": 5.24, "RPBE": 5.1, "optB86b-vdW": 5.23}, "highest saddle over the guest's own element, eV": {"r²SCAN": 6.59, "PBEsol": 6.56, "RPBE": 6.31, "optB86b-vdW": 6.5}, "directions": "That barrier is for travel along [1 0 0] or any equivalent.", "migration barrier in all three dimensions, eV": {"r²SCAN": 1.53, "PBEsol": 1.52, "RPBE": 1.4, "optB86b-vdW": 1.45}, "agreement": "r²SCAN, PBEsol, RPBE and optB86b-vdW put the migration barrier from 1.21 to 1.35 eV, a spread of 10% of r²SCAN's value."}, "rates": {"about": "Each is log₁₀ of a rate in s⁻¹, as ν exp(−E/kT) with that functional's energy. ν is 5 THz, the frequency in a sine-shaped well of the limiting hop's r²SCAN height, length and mass. That leaves out the entropy and the number of equivalent hops, which can add two or more decades, and an error of 0.1 eV is 0.75 decades at 400 °C.", "one interstitial's passages over the highest saddle": {"100 °C": {"r²SCAN": -5.6, "PBEsol": -5.1, "RPBE": -3.6, "optB86b-vdW": -4.4}, "400 °C": {"r²SCAN": 2.6, "PBEsol": 2.8, "RPBE": 3.6, "optB86b-vdW": 3.2}, "800 °C": {"r²SCAN": 6.3, "PBEsol": 6.5, "RPBE": 7.0, "optB86b-vdW": 6.8}}}, "the lowest form, in r²SCAN": {"form": "The guest lies off the sites, 1.83 Å from the nearest.", "guest's nearest atoms' distances, Å": {"C": [1.92, 1.92], "N": [1.92, 1.93], "Ti": [2.16, 2.16, 2.18, 2.18]}, "guest's Bader charge, e": 0.2, "guest's Bader volume, Å³": 8.0, "guest's moment, μB": 0.0, "relaxation volume, Å³": 16.0, "atoms around the guest (x y z from it, Å)": "C -1.09 1.13 1.11; C 1.10 1.13 -1.10; N -1.13 -1.09 -1.12; N 1.13 -1.09 1.12; Ti -1.29 -1.19 1.26; Ti 1.29 -1.19 -1.26; Ti -1.21 1.32 -1.24; Ti 1.21 1.32 1.24"}, "the highest saddle, in r²SCAN": {"on a hop in which": "the guest moves 2.13 Å", "guest's nearest atoms' distances, Å": {"N": [1.76], "C": [1.82], "Ti": [1.94, 2.15]}, "guest's Bader charge, e": 0.09, "guest's Bader volume, Å³": 9.2, "guest's moment, μB": 0.0, "relaxation volume, Å³": 17.1, "atoms around the guest (x y z from it, Å)": "N -1.46 0.00 0.98; C 1.00 0.00 -1.52; Ti 1.47 0.00 1.28; Ti -1.39 0.00 -1.64; C 0.98 -2.09 0.86; C 0.98 2.09 0.86; Ti -1.22 -2.10 0.87; Ti -1.22 2.10 0.87; Ti 0.95 -2.09 -1.31; Ti 0.95 2.09 -1.31; N -1.23 -2.13 -1.38; N -1.23 2.13 -1.38; N 0.97 0.00 3.11; Ti -1.25 0.00 3.03; N 3.28 0.00 0.82; Ti 3.12 0.00 -1.40"}, "path": {"about": "Energies here are r²SCAN's with the quicker settings, over form A, which is the lowest with the final ones. These hops can be repeated without end, and each round advances the guest by 2.14 Å along [1 0 0] on average.", "forms": {"A": {"energy, eV": 0.0, "form": "The guest lies off the sites, 1.83 Å from the nearest."}}, "hops": [{"from": "A", "to": "A", "in which": "the guest moves 2.13 Å", "top, eV": 1.39}]}, "run_times": ["r²SCAN relaxation of the perfect supercell, in our DFT code (128 atoms): 63 s on 16 vCPUs (AMD EPYC).", "r²SCAN single points at the full cutoff, on the fine mesh with a search for lower electronic states, and on the coarse mesh, in our DFT code, 2 runs (128 to 129 atoms): 766 to 909 s each on 16 vCPUs (AMD EPYC).", "single points in PBEsol, RPBE, optB86b-vdW, in our DFT code, 2 runs (128 to 129 atoms): 143 to 468 s each on 8 vCPUs (AMD EPYC).", "relaxations of a reference crystal or molecule in each functional, in our DFT code, 10 runs (1 to 8 atoms): 5 to 119 s each on 8 vCPUs (AMD EPYC).", "a search for forms and paths with the learned potential PET-OMat-S 1.0, which only proposes structures (129 atoms): 358 s on 8 vCPUs (Intel Xeon).", "a stretch of the search for the lowest path, which is many r²SCAN relaxations and elastic bands, in our DFT code (129 atoms): 1,914 s on 16 vCPUs (AMD EPYC).", "r²SCAN single points at the full cutoff, on the fine mesh with a search for lower electronic states, and on the coarse mesh, in our DFT code, 2 runs (129 atoms): 448 to 466 s each on 32 vCPUs (AMD EPYC).", "single points in HSE06, in our DFT code (129 atoms): 47 s on one H200."]}